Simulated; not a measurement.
{"material": "Pnma PdGe(111) on Fd-3m Si(111)", "family": "metals on semiconductors and insulators", "design": {"substrate": "Si", "film": "PdGe", "fit": 1}, "method": "One abrupt interface between two stoichiometric slabs in vacuum, at 0 K, with the film strained to the substrate. Indices are on the axes of each space group's standard setting. Each crystal was relaxed beforehand in r²SCAN+rVV10 in VASP. The learned potential PET-MAD ranked its faces and endings, and with D3 chose the arrangement, and but for magnetic metals and some other magnets set the film's thinning and inner displacements and each slab's far face, which DFT holds as they are. r²SCAN+rVV10 in our DFT code (PAW, 480 eV, dipole correction) relaxed up to 6 Å on each side of the interface, and the same atoms of each slab alone, for up to three pairs of endings. The values are those of the pair with the highest work of separation less the cost of its two cuts, which is the potential's less what the bare slabs gain in DFT. Band edges are those of the unstrained bulk crystals in HSE06, plus any spin–orbit shift from r²SCAN in VASP, lined up by the atoms' potentials in each slab's middle, and followed to the interface along any field there.", "check_against_measurements": {"summary": "The barriers were compared with published measurements on 249 pairs, whatever face was measured and with a pair's two barriers related by its measured gap, and were 0.45 eV off for electrons and 0.53 for holes (root mean square), with the largest misses on wide gaps. Their differences between two substrates under one metal beat predicting none, though for electrons only narrowly without the gaps of over 5 eV, but those between two metals on one substrate didn't: they were 0.44 eV off against 0.38, though 70% of those measured at 0.2 eV or more had the right sign. The works were compared with those of 62 pairs, mostly from liquid drops on ceramics or glass and then raised by 28% (the median by which the solid metals' calculated surface energies exceed their liquids' measured surface tensions), and were 0.76 J/m² too high on average, most of all on nitrides, SiC and diamond, and their differences were worse than predicting none (1.04 against 0.54 J/m²). The dipole is unchecked. Where two metals' barriers were calculated to differ by 0.65 eV or more, the measured difference was typically a third of that, so a ranking of metals is the calculation's, and may not hold in real contacts. The 25 electron barriers that were calculated at 0.6 eV or less, with 1.5 eV or more for holes, were 0.5 eV too low on average. About a fifth of the library was added after this comparison: most of its magnets, ordered alloys and semimetals, every crystal of over 24 atoms, and those with Pr, Nd or a noble gas. Eleven electron barriers with those metals, seven of them Cr's, were then 0.77 eV off, or 0.43 without Cr on BN, which was 2.2 eV too low. Three more were stopped unfinished.", "properties": {"electron barrier": {"bar": "missed, with an error in a change of substrate of 0.63 eV, against a bar of 0.40 and 1.31 for predicting no change", "least_change_taken_as_resolved": "0.65 eV"}, "hole barrier": {"bar": "missed, with an error in a change of substrate of 0.80 eV, against a bar of 0.40 and 1.71 for predicting no change", "least_change_taken_as_resolved": "0.8 eV"}}, "failed": {"a barrier's change between two metals on one substrate": "an error of 0.44 eV, against a bar of 0.40 and 0.38 for predicting no change", "work of separation": "an error in a change of 1.04 J/m², against a bar of 0.45 and 0.54 for predicting no change"}}, "warnings": ["Nothing tests how far the two crystals would react in time, or whether this interface could be grown. Other faces, endings or oxygen contents can give very different values."], "caution": "Some of these results are doubtful; see the notes after them.", "substrate": {"formula": "Si", "space_group": "Fd-3m", "lattice_lengths_A": [5.431, 5.431, 5.431], "face": "(111)", "cells_in_the_ending": 1, "outer_planes_before_relaxing": "Si, Si at 0.8 Å", "hse06_gap_eV": 1.12, "r2scan_rvv10_gap_without_spin_orbit_coupling_eV": 0.72, "spin_orbit_coupling_included": false}, "film": {"formula": "PdGe", "space_group": "Pnma", "lattice_lengths_A": [5.766, 3.518, 6.301], "face": "(111)", "cells_in_the_ending": 1, "outer_planes_before_relaxing": "Pd, Pd at 0.3 Å, PdGe at 1.2 Å, PdGe₂ at 1.6 Å", "on_the_relaxed_bare_face": "each element's outermost atom lies at a depth of 0.0 Å for Pd and 0.6 Å for Ge", "note": "The lattice lengths are the unstrained crystal's, and the bare levels the strained film's.", "bare_work_function_eV": 4.46}, "fit": "2 cells of PdGe(111) on 7 of Si(111), with [1-10] along [1-21], in 89.4 Å² and 199 atoms; the film is strained by −1.1% and −4.1% in the plane and +2.7% along its normal", "values": {"electron_barrier_eV": 0.64, "hole_barrier_eV": 0.48, "shortest_distance_across_A": 2.29}, "standard_errors": {}, "definitions": {"electron_barrier_eV": "The substrate's conduction edge less the Fermi level.", "hole_barrier_eV": "The Fermi level less the substrate's valence edge.", "shortest_distance_across_A": "The shortest distance between an atom of the substrate and one of the film."}, "search": ["the learned potential PET-MAD, with D3's dispersion, relaxed 48 placings of 3 pairs of endings, and has a work of separation of 2.44 J/m² for this one", "Si ends, before relaxing and in one cell of its face, in Si, Si at 0.8 Å", "PdGe ends, before relaxing and in one cell of its face, in Pd, Pd at 0.3 Å, PdGe at 1.2 Å, PdGe₂ at 1.6 Å", "the far face of Si, away from the interface, is capped with hydrogen, which the count of atoms includes"], "bonding": "shortest distance across 2.29 Å (Pd–Si, the film's atom first); contacts within 1.17 times their covalent radii and 0.7 Å of both atoms' shortest: Pd–Si 13.4 per nm² at 2.29–2.80 Å, Ge–Si 1.1 per nm² at 2.46 Å", "structure": {"cell_A": [[0.0, 6.652, 0.0], [-13.441, -3.326, 0.0], [0.0, 0.0, 51.84]], "symbols": "Si Si Si Si Si Si Si Si Si Si Si Si Si Si Si Si H Si Si Si Si Si Si Si Si Si Si Si Si Si Si Si Si H Si Si Si Si Si Si Si Si Si Si Si Si Si Si Si Si H Si Si Si Si Si Si Si Si Si Si Si Si Si Si Si Si H Si Si Si Si Si Si Si Si Si Si Si Si Si Si Si Si H Si Si Si Si Si Si Si Si Si Si Si Si Si Si Si Si H Si Si Si Si Si Si Si Si Si Si Si Si Si Si Si Si H Ge Pd Ge Ge Pd Ge Pd Pd Ge Pd Ge Ge Pd Ge Pd Pd Ge Pd Ge Ge Pd Ge Pd Pd Ge Pd Ge Ge Pd Ge Pd Pd Ge Pd Ge Ge Pd Ge Pd Pd Ge Pd Ge Ge Pd Ge Pd Pd Ge Pd Ge Ge Pd Ge Pd Pd Ge Pd Ge Ge Pd Ge Pd Pd Ge Pd Ge Ge Pd Ge Pd Pd Ge Pd Ge Ge Pd Ge Pd Pd", "substrate_atoms": 119, "positions_from_the_learned_potential_A": [[-11.51, 0.0, 8.11], [-9.59, 1.11, 8.87], [-9.59, 1.11, 11.22], [-11.51, 2.22, 12.0], [-11.52, 2.22, 14.35], [-11.52, -0.0, 15.13], [-11.52, -0.0, 17.48], [-9.6, 1.11, 18.27], [-9.6, 1.11, 20.62], [-11.52, 2.22, 21.4], [-11.52, 2.22, 23.75], [-11.52, -0.0, 24.54], [-11.5, -0.02, 26.88], [-9.6, 1.08, 27.7], [-9.65, 1.04, 30.09], [-11.58, 2.24, 30.72], [-11.51, 0.01, 6.62], [-7.67, 0.0, 8.11], [-5.75, 1.11, 8.87], [-5.75, 1.11, 11.22], [-7.67, 2.22, 12.0], [-7.68, 2.22, 14.35], [-7.68, -0.0, 15.13], [-7.68, -0.0, 17.48], [-5.76, 1.11, 18.27], [-5.76, 1.11, 20.62], [-7.68, 2.22, 21.4], [-7.68, 2.22, 23.75], [-7.68, 0.0, 24.54], [-7.67, 0.0, 26.92], [-5.76, 1.13, 27.76], [-5.69, 1.14, 30.18], [-7.73, 2.16, 30.84], [-7.67, 0.01, 6.62], [-9.59, 3.33, 8.11], [-7.67, 4.44, 8.87], [-7.67, 4.44, 11.22], [-9.59, -1.11, 12.0], [-9.6, -1.11, 14.35], [-9.6, 3.33, 15.13], [-9.6, 3.33, 17.48], [-7.68, 4.43, 18.27], [-7.68, 4.43, 20.62], [-9.6, -1.11, 21.4], [-9.6, -1.11, 23.75], [-9.6, 3.33, 24.54], [-9.63, 3.3, 26.89], [-7.71, 4.42, 27.65], [-7.74, 4.38, 29.99], [-9.6, -1.21, 30.97], [-9.59, 3.33, 6.62], [-3.83, 0.0, 8.11], [-1.91, 1.11, 8.87], [-1.91, 1.11, 11.22], [-3.83, 2.22, 12.0], [-3.84, 2.22, 14.35], [-3.84, -0.0, 15.13], [-3.84, -0.0, 17.48], [-1.92, 1.11, 18.27], [-1.92, 1.11, 20.62], [-3.84, 2.22, 21.4], [-3.84, 2.22, 23.75], [-3.84, -0.0, 24.54], [-3.85, 0.02, 26.91], [-1.92, 1.14, 27.67], [-1.89, 1.21, 30.02], [-3.75, 2.31, 30.99], [-3.83, 0.01, 6.62], [-5.75, 3.33, 8.11], [-3.83, 4.44, 8.87], [-3.83, 4.44, 11.22], [-5.75, -1.11, 12.0], [-5.76, -1.11, 14.35], [-5.76, 3.33, 15.13], [-5.76, 3.33, 17.48], [-3.84, 4.43, 18.27], [-3.84, 4.43, 20.62], [-5.76, -1.11, 21.4], [-5.76, -1.11, 23.75], [-5.76, 3.33, 24.54], [-5.78, 3.32, 26.88], [-3.85, 4.43, 27.61], [-3.8, 4.39, 29.94], [-5.75, -1.2, 30.57], [-5.75, 3.33, 6.62], [-13.43, -3.32, 8.11], [-11.51, -2.21, 8.87], [-11.51, -2.21, 11.22], [-13.43, -1.11, 12.0], [-0.0, 2.22, 14.35], [-13.44, -3.33, 15.13], [-13.44, -3.33, 17.48], [-11.52, -2.22, 18.27], [-11.52, -2.22, 20.62], [0.0, 2.22, 21.4], [0.0, 2.22, 23.75], [-13.44, -3.33, 24.54], [-0.0, 0.01, 26.89], [-11.53, -2.22, 27.69], [-11.54, -2.18, 30.06], [-13.41, -1.09, 30.98], [-13.43, -3.32, 6.62], [-1.91, 3.33, 8.11], [-13.43, 1.11, 8.87], [-13.43, 1.11, 11.22], [-1.91, 5.55, 12.0], [-1.92, 5.54, 14.35], [-1.92, 3.33, 15.13], [-1.92, 3.33, 17.48], [-0.0, 4.43, 18.27], [-0.0, 4.43, 20.62], [-1.92, 5.54, 21.4], [-1.92, 5.54, 23.75], [-1.92, 3.33, 24.54], [-1.93, 3.33, 26.85], [-13.43, 1.09, 27.59], [-0.04, 4.41, 29.91], [-1.93, 5.6, 30.62], [-1.91, 3.33, 6.62], [-6.01, 4.45, 45.22], [-4.29, 2.68, 44.81], [-9.25, -0.52, 45.01], [-10.11, 1.99, 44.86], [-8.3, 3.64, 44.55], [-6.66, 1.78, 44.42], [-7.1, -0.54, 43.63], [-4.44, 5.18, 43.26], [-4.85, 2.76, 42.46], [-9.87, 2.62, 42.21], [-7.98, 4.24, 42.16], [-9.0, 0.19, 42.06], [-7.15, 1.81, 41.79], [-5.49, 0.01, 41.64], [-5.87, 4.28, 40.78], [-9.89, -1.62, 40.5], [-3.57, 0.96, 39.71], [-8.62, 0.82, 39.47], [-6.76, 2.43, 39.34], [-7.76, -1.6, 39.21], [-5.9, 0.02, 39.09], [-4.23, 4.87, 38.84], [-4.62, 2.47, 38.05], [-8.67, 3.21, 37.71], [-9.05, 0.82, 36.91], [-7.38, -1.0, 36.75], [-5.47, 0.6, 36.57], [-6.52, 3.22, 36.47], [-4.63, 4.85, 36.35], [-9.76, -2.04, 35.98], [-10.08, 2.22, 35.05], [-7.39, 1.34, 34.98], [-7.89, -1.07, 34.28], [-6.15, 3.81, 34.07], [-4.36, 5.39, 33.69], [-5.22, 1.5, 33.79], [-10.05, -2.01, 33.33], [-8.28, 2.9, 33.14], [-8.97, 0.52, 32.65], [-6.3, -0.25, 32.6], [-12.73, -0.54, 45.22], [-11.01, -2.31, 44.81], [-2.53, 4.47, 45.01], [-3.39, 0.33, 44.86], [-1.57, 1.98, 44.55], [-13.38, -3.21, 44.42], [-0.38, 4.45, 43.63], [-11.16, 0.19, 43.26], [-11.57, -2.23, 42.46], [-3.15, 0.96, 42.21], [-1.26, 2.57, 42.16], [-2.28, 5.18, 42.06], [-0.43, 0.15, 41.79], [-12.21, 1.67, 41.64], [-12.59, -0.71, 40.78], [-3.17, 3.37, 40.5], [-10.29, 2.62, 39.71], [-1.9, 5.8, 39.47], [-0.04, 0.77, 39.34], [-1.04, 3.39, 39.21], [-12.62, 1.68, 39.09], [-10.95, -0.12, 38.84], [-11.35, -2.51, 38.05], [-1.92, 1.54, 37.71], [-2.28, 5.78, 36.94], [-0.61, 3.99, 36.76], [-12.15, 2.28, 36.54], [-13.22, -1.72, 36.37], [-11.35, -0.14, 36.31], [-2.99, 2.99, 36.0], [-3.33, 0.57, 35.23], [-0.57, 6.38, 35.04], [-1.06, 3.82, 34.29], [-12.91, -1.35, 33.51], [-11.1, 0.3, 33.78], [-11.92, 3.05, 33.41], [-3.4, 2.94, 33.36], [-1.75, 1.16, 33.16], [-2.13, 5.49, 32.91], [-12.99, 1.15, 32.35]], "relaxed_positions_A": [[-11.51, 0.0, 8.11], [-9.59, 1.11, 8.87], [-9.59, 1.11, 11.22], [-11.51, 2.22, 12.0], [-11.52, 2.22, 14.35], [-11.52, 0.0, 15.13], [-11.52, 0.0, 17.48], [-9.6, 1.11, 18.27], [-9.6, 1.11, 20.62], [-11.52, 2.22, 21.4], [-11.52, 2.22, 23.75], [-11.52, 0.0, 24.54], [-11.51, -0.01, 26.88], [-9.61, 1.1, 27.71], [-9.64, 1.07, 30.09], [-11.57, 2.25, 30.7], [-11.51, 0.01, 6.62], [-7.67, 0.0, 8.11], [-5.75, 1.11, 8.87], [-5.75, 1.11, 11.22], [-7.67, 2.22, 12.0], [-7.68, 2.22, 14.35], [-7.68, 0.0, 15.13], [-7.68, 0.0, 17.48], [-5.76, 1.11, 18.27], [-5.76, 1.11, 20.62], [-7.68, 2.22, 21.4], [-7.68, 2.22, 23.75], [-7.68, 0.0, 24.54], [-7.67, 0.02, 26.91], [-5.76, 1.12, 27.78], [-5.69, 1.17, 30.22], [-7.72, 2.23, 30.83], [-7.67, 0.01, 6.62], [-9.59, 3.33, 8.11], [-7.67, 4.44, 8.87], [-7.67, 4.44, 11.22], [-9.59, -1.11, 12.0], [-9.6, -1.11, 14.35], [-9.6, 3.33, 15.13], [-9.6, 3.33, 17.48], [-7.68, 4.43, 18.27], [-7.68, 4.43, 20.62], [-9.6, -1.11, 21.4], [-9.6, -1.11, 23.75], [-9.6, 3.33, 24.54], [-9.64, 3.32, 26.9], [-7.72, 4.44, 27.64], [-7.74, 4.43, 29.98], [-9.6, -1.18, 30.99], [-9.59, 3.33, 6.62], [-3.83, 0.0, 8.11], [-1.91, 1.11, 8.87], [-1.91, 1.11, 11.22], [-3.83, 2.22, 12.0], [-3.84, 2.22, 14.35], [-3.84, 0.0, 15.13], [-3.84, 0.0, 17.48], [-1.92, 1.11, 18.27], [-1.92, 1.11, 20.62], [-3.84, 2.22, 21.4], [-3.84, 2.22, 23.75], [-3.84, 0.0, 24.54], [-3.85, 0.03, 26.91], [-1.92, 1.16, 27.67], [-1.89, 1.25, 30.02], [-3.74, 2.34, 31.02], [-3.83, 0.01, 6.62], [-5.75, 3.33, 8.11], [-3.83, 4.44, 8.87], [-3.83, 4.44, 11.22], [-5.75, -1.11, 12.0], [-5.76, -1.11, 14.35], [-5.76, 3.33, 15.13], [-5.76, 3.33, 17.48], [-3.84, 4.43, 18.27], [-3.84, 4.43, 20.62], [-5.76, -1.11, 21.4], [-5.76, -1.11, 23.75], [-5.76, 3.33, 24.54], [-5.79, 3.31, 26.89], [-3.86, 4.43, 27.59], [-3.76, 4.4, 29.91], [-5.71, -1.2, 30.49], [-5.75, 3.33, 6.62], [-13.43, -3.32, 8.11], [-11.51, -2.21, 8.87], [-11.51, -2.21, 11.22], [-13.43, -1.11, 12.0], [0.0, 2.22, 14.35], [-13.44, -3.33, 15.13], [-13.44, -3.33, 17.48], [-11.52, -2.22, 18.27], [-11.52, -2.22, 20.62], [0.0, 2.22, 21.4], [0.0, 2.22, 23.75], [-13.44, -3.33, 24.54], [-0.01, 0.02, 26.9], [-11.54, -2.21, 27.72], [-11.55, -2.15, 30.09], [-13.41, -1.07, 31.02], [-13.43, -3.32, 6.62], [-1.91, 3.33, 8.11], [-13.43, 1.11, 8.87], [-13.43, 1.11, 11.22], [-1.91, 5.55, 12.0], [-1.92, 5.54, 14.35], [-1.92, 3.33, 15.13], [-1.92, 3.33, 17.48], [0.0, 4.43, 18.27], [0.0, 4.43, 20.62], [-1.92, 5.54, 21.4], [-1.92, 5.54, 23.75], [-1.92, 3.33, 24.54], [-1.93, 3.33, 26.84], [-13.45, 1.09, 27.59], [-0.04, 4.45, 29.92], [-1.94, 5.66, 30.62], [-1.91, 3.33, 6.62], [-5.99, 4.42, 45.23], [-4.27, 2.65, 44.82], [-9.22, -0.55, 45.02], [-10.09, 1.96, 44.87], [-8.27, 3.61, 44.56], [-6.64, 1.75, 44.43], [-7.08, -0.57, 43.64], [-4.42, 5.15, 43.27], [-4.82, 2.73, 42.47], [-9.84, 2.59, 42.22], [-7.96, 4.2, 42.17], [-8.98, 0.16, 42.07], [-7.13, 1.78, 41.8], [-5.46, -0.02, 41.65], [-5.84, 4.25, 40.79], [-9.87, -1.65, 40.51], [-3.55, 0.93, 39.72], [-8.59, 0.79, 39.48], [-6.74, 2.4, 39.35], [-7.73, -1.63, 39.22], [-5.88, -0.01, 39.1], [-4.2, 4.84, 38.85], [-4.6, 2.44, 38.06], [-8.65, 3.18, 37.73], [-9.03, 0.8, 36.92], [-7.34, -1.02, 36.76], [-5.45, 0.57, 36.57], [-6.5, 3.2, 36.48], [-4.61, 4.81, 36.33], [-9.72, -2.03, 36.01], [-10.07, 2.24, 35.08], [-7.38, 1.34, 34.99], [-7.85, -1.09, 34.28], [-6.13, 3.78, 34.06], [-4.34, 5.34, 33.64], [-5.22, 1.45, 33.79], [-10.03, -1.99, 33.4], [-8.26, 2.89, 33.14], [-8.93, 0.5, 32.67], [-6.28, -0.3, 32.52], [-12.71, -0.57, 45.23], [-10.99, -2.34, 44.82], [-2.5, 4.44, 45.02], [-3.37, 0.3, 44.87], [-1.55, 1.94, 44.56], [-13.36, -3.24, 44.43], [-0.36, 4.42, 43.64], [-11.14, 0.16, 43.27], [-11.54, -2.26, 42.47], [-3.12, 0.93, 42.22], [-1.24, 2.54, 42.17], [-2.26, 5.15, 42.07], [-0.41, 0.12, 41.8], [-12.18, 1.64, 41.65], [-12.56, -0.74, 40.79], [-3.14, 3.33, 40.51], [-10.27, 2.59, 39.72], [-1.87, 5.77, 39.48], [-0.02, 0.74, 39.35], [-1.01, 3.36, 39.22], [-12.6, 1.65, 39.1], [-10.92, -0.15, 38.85], [-11.32, -2.54, 38.06], [-1.9, 1.51, 37.73], [-2.28, 5.76, 36.93], [-0.6, 3.97, 36.8], [-12.13, 2.25, 36.54], [-13.21, -1.77, 36.38], [-11.35, -0.19, 36.33], [-2.97, 2.95, 36.02], [-3.32, 0.52, 35.22], [-0.56, 6.33, 35.03], [-1.04, 3.81, 34.33], [-12.89, -1.35, 33.66], [-11.08, 0.32, 33.79], [-11.88, 3.03, 33.4], [-3.38, 2.92, 33.41], [-1.71, 1.13, 33.19], [-2.1, 5.47, 32.92], [-12.98, 1.12, 32.34]], "largest_force_eV_per_A": 0.02}, "notes_on_the_results": {"warnings": ["Alone, the slab of Si has states deep in its gap, as a face that isn't fully reconstructed does. Its bare levels, the dipole and the work may therefore be far from a real surface's, and so may the line-up where the crystals hardly bond."]}, "run_times": ["structure search with the learned potential PET-MAD and D3 (199 atoms): 700 s on 16 vCPUs (AMD EPYC).", "r²SCAN+rVV10 potentials and edges of a bulk crystal in our DFT code (2 atoms): 5 s on 16 vCPUs (Intel Xeon).", "HSE06 band edges of a bulk crystal in our DFT code (2 atoms): 6 s on 16 vCPUs (Intel Xeon).", "r²SCAN+rVV10 relaxation of a slab in our DFT code, 7 runs (80 to 199 atoms): 94 to 1,025 s each on 16 vCPUs (AMD EPYC).", "r²SCAN+rVV10 single point of a slab in our DFT code, 3 runs (199 atoms): 431 to 511 s each on 60 vCPUs (Intel Xeon).", "r²SCAN+rVV10 single point of a slab in our DFT code, 4 runs (80 to 119 atoms): 116 to 991 s each on 16 vCPUs (AMD EPYC, Intel Xeon)."]}